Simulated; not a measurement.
{"formula": "Ga2SiO4F2", "space_group": "Pnma", "property": "Bader charges", "method": {"name": "r²SCAN, with Bader's analysis of the density", "program": "our DFT code", "known_error": "In our tests on over 100 crystals, our DFT code's and VASP's mean charges of an element differed by 0.01 e in the median, and by about 0.3 e at most, in perchlorates, where our DFT code's match a calculation with all the electrons."}, "notes": ["A Bader charge is not an oxidation state: in a salt it's usually smaller, and in an alloy it also counts how the atoms share the space.", "Our own script averages the atoms' charges, and gives any maximum of the density on a bond between two like atoms of a non-metal or metalloid to those atoms.", "The remaining notes are on the crystal's structure and ground state.", "The gap in r²SCAN is typically 20 to 30% too narrow, by our tests."], "structure": {"cell": {"a": 9.043, "b": 8.64, "c": 4.748}, "sites": [["Ga", "8d", 0.1287, 0.0843, 0.0992], ["Si", "4c", 0.4388, 0.25, 0.8965], ["O", "4c", 0.0269, 0.25, 0.3008], ["O", "4c", 0.2593, 0.25, 0.9556], ["O", "8d", 0.0111, 0.5954, 0.2172], ["F", "8d", 0.2483, 0.5648, 0.918]], "relaxed_in": "r²SCAN", "starting_structure": "a guess, made by putting other elements into another crystal's structure, and relaxing or resizing it with learned potentials"}, "values": {"mean_charges_e": {"Ga": 2.13, "Si": 3.32, "O": -1.51, "F": -0.77}, "mean_basin_volumes_Å3": {"Ga": 6.6, "Si": 2.9, "O": 13.2, "F": 11.9}}, "ground_state": {"method": "r²SCAN", "program": "our DFT code", "energy_above_hull_meV_per_atom": 0, "magnetic_order": "none"}, "run_times": {"this_property": ["Our DFT code, r²SCAN single point with Bader charges (36 atoms, 108 k-points): 17 s on 16 vCPUs (AMD EPYC)."]}}